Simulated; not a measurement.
{"formula": "Nb10Ga3Sn3", "space_group": "Fmm2", "property": "plasma frequency and Fermi velocity", "method": {"name": "r²SCAN", "program": "The DFT code and BoltzTraP2 26.3.1", "known_error": "In our tests on 28 metals, its plasma frequencies missed the measured ones by 13% in the median and were mostly too high, most of all in the magnets Fe and FeSn, at 1.7 and 2.6 times the measured."}, "notes": ["BoltzTraP2 interpolated the bands from 832 irreducible k-points. The sums over the Fermi surface are at 300 K, without spin–orbit coupling. The plasma frequency is Drude's, unscreened. All electrons are taken to have one mean free path λ, which isn't calculated. Correlations that make electrons heavier are left out."], "values": {"plasma_frequency_eV": 2.84, "rms_fermi_velocity_1e5_m_per_s": 2.95, "resistivity_times_mean_free_path_1e-16_ohm_m2": 20.0, "lowest_plasma_frequency_eV": 2.28, "highest_plasma_frequency_eV": 3.65, "resistivity_times_mean_free_path_along_best_axis_1e-16_ohm_m2": 15.1, "resistivity_times_mean_free_path_along_worst_axis_1e-16_ohm_m2": 24.8}, "structure": {"cell": {"a": 5.128, "b": 15.018, "c": 14.945}, "sites": [["Nb", "8c", 0, 0.1032, 0], ["Nb", "8c", 0, 0.1046, 0.3595], ["Nb", "8c", 0, 0.1709, 0.5718], ["Nb", "8c", 0, 0.1774, 0.785], ["Nb", "8d", 0.2471, 0, 0.6718], ["Ga", "4a", 0, 0, 0.5093], ["Ga", "8b", 0.25, 0.25, 0.43], ["Sn", "4a", 0, 0, 0.8432], ["Sn", "8c", 0, 0.169, 0.1781]], "relaxed_in": "r²SCAN", "starting_structure": "a guess, made by putting other elements into another crystal's structure, and relaxing or resizing it with learned potentials"}, "ground_state": {"method": "r²SCAN", "program": "dft", "energy_above_hull_meV_per_atom": 7, "magnetic_order": "none"}, "notes_on_the_results": {"notes": ["The plasma frequency is 3.65 eV along a, 2.39 along c and 2.28 along b, with a root mean square of 2.84. On their own k-mesh, these sums have 0.64 states per eV and atom at the Fermi level.", "The resistivity times λ is 15.1 × 10⁻¹⁶ Ω m² along a, 22.8 along c and 24.8 along b, with a harmonic mean of 20.0."]}, "run_times": {"this_property": ["r²SCAN single point with band energies, 7 runs (16 atoms, 160 k-points): from 15 s (bands at 70 k-points) to 78 s (bands at 832 k-points) on 16 vCPUs (AMD EPYC), summing to 4.9 min.", "BoltzTraP2, band interpolation and Boltzmann transport, 4 runs (16 atoms, 7 bands): from 3 s (70 irreducible k-points) to 7 s (832 irreducible k-points) on 4 vCPUs (AMD EPYC), summing to 16 s.", "Together these used 80 vCPU-minutes."]}}